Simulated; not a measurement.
{"material": "I4mm BaSrTi₂O₆(100) [perovskite (110)] on Pnnm PtO₂(100)", "family": "junctions of semiconductors and insulators", "design": {"substrate": "PtO2", "film": "BaSrTi2O6", "fit": 1}, "method": "One abrupt interface between two stoichiometric slabs in vacuum, at 0 K, with the film strained to the substrate. The bulk runs that line the slabs up are on that build too, but HSE06's edges are from an earlier one, and keep the places that they have there against the middle of r²SCAN+rVV10's gap. Indices are on the axes of each space group's standard setting. Each crystal was relaxed beforehand in r²SCAN+rVV10 in VASP. The learned potential PET-MAD ranked its faces and endings, and with D3 chose the arrangement, and but for magnetic metals and some other magnets set the film's thinning and inner displacements and each slab's far face, which DFT at first holds as they are. On earlier builds of our DFT code (PAW, 480 eV, dipole correction), r²SCAN+rVV10 first relaxed up to 6 Å on each side of the interface, and the same atoms of each slab alone, for up to three pairs of endings. The reported pair is the one that then had the highest work of separation less the cost of its two cuts, which is the potential's less what the bare slabs gain in DFT. Our DFT code's own optimiser moved every atom of the film, in the joined cell and alone, and the substrate's outer layers in the joined cell. The bare substrate stayed as it was. Band edges are those of the unstrained bulk crystals in HSE06, plus any spin–orbit shift, lined up by the atoms' potentials in each slab's middle, and followed to the interface along any field there. The spin–orbit shifts of PtO₂ are HSE06's own, on that build. They're how far the whole zone's edges move, against the mean potential, when the coupling is turned on. The spin–orbit shifts of BaSrTi₂O₆ are from r²SCAN in VASP.", "check_against_measurements": {"summary": "The valence offsets were compared with published measurements on 103 pairs, whatever face was measured, and the conduction offsets on 40, many of them derived from measured gaps. They were 0.91 and 0.93 eV off (root mean square). Half of the valence offsets were within 0.38 eV, but 19 missed by over 1 eV, and the worst by 3.9 eV. Sorted afterwards, those with a face that is said to be made neutral by a partly filled plane, or with a warning of a field, did no better than predicting no change, and those with a gap of over 6 eV were about 1.2 eV off. The work and the dipole are unchecked. About a fifth of the library was added after this comparison: most of its magnets, ordered alloys and semimetals, every crystal of over 24 atoms, and those with Pr, Nd or a noble gas.", "properties": {"valence offset": {"bar": "missed, with a mean error in a change of 0.92 eV, against a bar of 0.35 and 1.76 for predicting no change", "least_change_taken_as_resolved": "0.95 eV"}, "conduction offset": {"bar": "missed, with a mean error in a change of 0.70 eV, against a bar of 0.35 and 1.42 for predicting no change", "least_change_taken_as_resolved": "0.95 eV"}}}, "known_limit": "Our DFT code often warns that a k-mesh, which is shifted off Γ, lacks the crystal's symmetry. For 107 bulk crystals with that warning, the HSE06 gaps were within 0.1 eV of VASP's. Its effect on the slabs is untested.", "warnings": ["BaSrTi₂O₆ is a small ordered cell, which stands for a crystal whose mixed atoms are usually disordered. Its gap and band edges may differ from a random one's by a few tenths of an eV.", "Nothing tests how far the two crystals would react in time, or whether this interface could be grown. Other faces, endings or oxygen contents can give very different values."], "caution": "Some of these results are doubtful; see the notes after them.", "substrate": {"formula": "PtO2", "space_group": "Pnnm", "lattice_lengths_A": [4.501, 4.525, 3.154], "face": "(100)", "cells_in_the_ending": 1, "outer_planes_before_relaxing": "O, Pt at 0.6 Å, O at 1.3 Å, O at 2.3 Å", "on_the_relaxed_bare_face": "each element's outermost atom lies at a depth of 0.0 Å for O and 0.9 Å for Pt", "hse06_gap_eV": 2.06, "r2scan_rvv10_gap_without_spin_orbit_coupling_eV": 0.88, "spin_orbit_coupling_included": true, "bare_ionisation_energy_eV": 8.01, "bare_electron_affinity_eV": 5.95}, "film": {"formula": "BaSrTi2O6", "space_group": "I4mm", "lattice_lengths_A": [5.577, 5.577, 7.928], "face": "(100)", "cells_in_the_ending": 1, "outer_planes_before_relaxing": "O₂, BaSrTi₂O₂ at 1.4 Å, O₄ at 2.8 Å (the cut goes through a plane of O₄, and leaves it partly filled, with O₂)", "on_the_relaxed_bare_face": "each element's outermost atom lies at a depth of 0.0 Å for O, 0.9 Å for Ba, 1.2 Å for Ti and 1.2 Å for Sr", "note": "The lattice lengths are the unstrained crystal's, and the bare levels the strained film's.", "hse06_gap_eV": 3.31, "r2scan_rvv10_gap_without_spin_orbit_coupling_eV": 2.23, "spin_orbit_coupling_included": true, "bare_ionisation_energy_eV": 7.04, "bare_electron_affinity_eV": 3.74}, "fit": "1 cell of BaSrTi₂O₆(100) on 3 of PtO₂(100), with [010] along [01-1], in 42.8 Å² and 160 atoms; the film is strained by −0.8% and −2.4% in the plane, and started at +1.4% along its normal", "values": {"valence_offset_eV": -1.19, "conduction_offset_eV": 0.05, "work_of_separation_J_per_m2": 2.48, "shortest_distance_across_A": 1.98, "interface_dipole_eV": -2.15, "alignment": "between types I and II, as the two conduction edges are nearly level"}, "standard_errors": {}, "definitions": {"valence_offset_eV": "The film's valence edge less the substrate's.", "conduction_offset_eV": "The film's conduction edge less the substrate's.", "work_of_separation_J_per_m2": "The energy to part the interface into two relaxed slabs, with the film still strained.", "shortest_distance_across_A": "The shortest distance between an atom of the substrate and one of the film.", "interface_dipole_eV": "How far joining raises the film's levels against the substrate's, from where a common vacuum level puts them."}, "search": ["the learned potential PET-MAD, with D3's dispersion, relaxed 32 placings, and has a work of separation of 2.40 J/m² for this one", "PtO₂ ends, before relaxing and in one cell of its face, in O, Pt at 0.6 Å, O at 1.3 Å, O at 2.3 Å", "BaSrTi₂O₆ ends, before relaxing and in one cell of its face, in O₂, BaSrTi₂O₂ at 1.4 Å, O₄ at 2.8 Å (the cut goes through a plane of O₄, and leaves it partly filled, with O₂)", "BaSrTi₂O₆'s indices are on its ordered cell's axes, and its (100) is the (110) face of its parent perovskite"], "other_endings": [], "bonding": "shortest distance across 1.98 Å (O–Pt, the film's atom first); contacts within 1.17 times their covalent radii and 0.7 Å of both atoms' shortest: O–Pt 7.0 per nm² at 1.98–2.24 Å, Ti–O 4.7 per nm² at 2.03–2.07 Å, Ba–O 2.3 per nm² at 2.39 Å", "structure": {"cell_A": [[3.154, 4.525, 0.0], [-6.309, 4.525, 0.0], [0.0, 0.0, 56.0]], "symbols": "O Pt O O Pt O O Pt O O Pt O O Pt O O Pt O O Pt O O Pt O O Pt O O Pt O O Pt O O Pt O O Pt O O Pt O O Pt O O Pt O O Pt O O Pt O O Pt O O Pt O O Pt O O Pt O O Pt O O Pt O O Pt O O Pt O O Pt O O Pt O O Pt O O Pt O O O Ba Sr Ti Ti O O O O O O Ba Sr Ti Ti O O O O O O Ba Sr Ti Ti O O O O O O Ba Sr Ti Ti O O O O O O Ba Sr Ti Ti O O O O O O Ba Sr Ti Ti O O O O O O Ba Sr Ti Ti O O O O", "substrate_atoms": 90, "positions_from_the_learned_potential_A": [[-3.15, 5.97, 7.06], [-1.58, 6.8, 7.91], [-3.16, 7.9, 8.53], [-1.58, 5.62, 9.5], [-3.15, 4.52, 10.14], [-4.73, 3.44, 10.79], [-3.15, 5.71, 11.76], [-1.58, 6.79, 12.4], [-3.15, 7.87, 13.03], [-1.58, 5.61, 14.02], [-3.15, 4.52, 14.65], [-4.73, 3.44, 15.28], [-3.15, 5.7, 16.27], [-1.58, 6.79, 16.9], [-3.15, 7.87, 17.53], [-1.58, 5.61, 18.52], [-3.15, 4.52, 19.15], [-4.73, 3.44, 19.78], [-3.15, 5.7, 20.78], [-1.58, 6.79, 21.4], [-3.15, 7.87, 22.03], [-1.58, 5.61, 23.03], [-3.16, 4.53, 23.65], [-4.72, 3.44, 24.3], [-3.15, 5.72, 25.26], [-1.58, 6.78, 25.93], [-3.14, 7.92, 26.51], [-1.62, 5.62, 27.58], [-3.18, 4.48, 28.21], [-4.83, 3.53, 29.06], [0.0, 1.44, 7.06], [1.57, 2.27, 7.91], [-0.0, 3.37, 8.53], [-4.73, 5.62, 9.5], [-3.15, 9.05, 10.14], [1.58, 3.44, 10.79], [0.0, 1.19, 11.76], [1.58, 2.26, 12.4], [0.0, 3.35, 13.03], [-4.73, 5.61, 14.02], [0.0, 0.0, 14.65], [1.58, 3.44, 15.28], [0.0, 1.18, 16.27], [1.58, 2.26, 16.9], [0.0, 3.35, 17.53], [-4.73, 5.61, 18.52], [0.0, 0.0, 19.15], [1.58, 3.44, 19.78], [0.0, 1.18, 20.78], [1.58, 2.26, 21.4], [0.0, 3.35, 22.03], [-4.73, 5.61, 23.03], [-3.15, 9.04, 23.65], [1.58, 3.45, 24.29], [0.01, 1.2, 25.23], [-4.73, 6.79, 25.9], [-0.04, 3.35, 26.47], [-4.71, 5.55, 27.49], [3.13, 4.53, 28.14], [1.57, 3.41, 28.55], [0.0, 5.97, 7.06], [-1.58, 2.27, 7.91], [-3.16, 3.37, 8.53], [1.58, 5.62, 9.5], [0.0, 4.52, 10.14], [-1.58, 3.44, 10.79], [0.0, 5.71, 11.76], [-1.58, 2.26, 12.4], [-3.15, 3.35, 13.03], [1.58, 5.61, 14.02], [-0.0, 4.52, 14.65], [-1.58, 3.44, 15.28], [0.0, 5.7, 16.27], [-1.58, 2.26, 16.9], [-3.15, 3.35, 17.53], [1.58, 5.61, 18.52], [-0.0, 4.52, 19.15], [-1.58, 3.44, 19.78], [0.0, 5.7, 20.78], [-1.58, 2.26, 21.4], [-3.15, 3.35, 22.03], [1.58, 5.61, 23.03], [-0.0, 4.52, 23.65], [-1.59, 3.45, 24.27], [-0.02, 5.7, 25.25], [-1.59, 2.26, 25.86], [-3.14, 3.32, 26.57], [1.58, 5.61, 27.44], [0.02, 4.49, 28.07], [-1.5, 3.57, 29.12], [-2.32, 7.56, 48.92], [-0.78, 3.48, 48.94], [1.61, 3.29, 48.03], [-1.54, 5.53, 47.72], [-1.41, 2.35, 47.74], [-4.84, 4.18, 47.75], [0.04, 1.01, 47.94], [-3.11, 3.31, 47.72], [-0.72, 3.15, 46.26], [0.75, 5.43, 46.53], [-2.34, 7.93, 46.25], [-3.86, 5.68, 46.5], [-3.11, 3.27, 44.95], [0.04, 1.0, 44.95], [-3.17, 6.61, 45.01], [0.08, 4.41, 45.0], [-1.54, 5.55, 45.02], [1.64, 3.33, 44.96], [-2.31, 7.83, 43.56], [-3.91, 5.57, 43.59], [-0.74, 3.31, 43.58], [0.83, 5.57, 43.55], [1.61, 3.26, 42.17], [-1.54, 5.5, 42.17], [-1.55, 2.08, 42.18], [-4.71, 4.34, 42.18], [0.04, 1.05, 42.15], [-3.09, 3.34, 42.16], [-0.74, 3.31, 40.73], [0.83, 5.57, 40.76], [-2.32, 7.83, 40.76], [-3.9, 5.57, 40.73], [-3.12, 3.26, 39.34], [0.03, 0.98, 39.35], [-3.13, 6.6, 39.35], [0.03, 4.34, 39.35], [-1.54, 5.57, 39.32], [1.64, 3.34, 39.33], [-2.31, 7.83, 37.9], [-3.91, 5.57, 37.93], [-0.74, 3.31, 37.93], [0.83, 5.57, 37.9], [1.61, 3.26, 36.51], [-1.54, 5.5, 36.52], [-1.55, 2.08, 36.52], [-4.71, 4.34, 36.52], [0.04, 1.05, 36.5], [-3.09, 3.34, 36.5], [-0.74, 3.32, 35.06], [0.81, 5.58, 35.13], [-2.3, 7.84, 35.09], [-3.85, 5.58, 35.11], [-3.1, 3.25, 33.71], [0.0, 0.98, 33.76], [-3.16, 6.64, 33.71], [0.03, 4.33, 33.65], [-1.53, 5.58, 33.6], [1.64, 3.32, 33.77], [-2.44, 7.86, 32.18], [-4.09, 5.57, 32.38], [-0.65, 3.31, 32.22], [1.05, 5.56, 32.26], [1.59, 3.2, 30.92], [-1.54, 5.53, 31.06], [-1.68, 2.03, 30.66], [-4.56, 4.38, 30.87], [-0.07, 0.98, 30.11], [-3.15, 3.26, 31.1], [0.38, 5.57, 29.68], [-3.52, 5.6, 29.82]], "relaxed_positions_A": [[-3.15, 5.97, 7.06], [-1.58, 6.8, 7.91], [-3.16, 7.9, 8.53], [-1.58, 5.62, 9.5], [-3.15, 4.52, 10.14], [-4.73, 3.44, 10.79], [-3.15, 5.71, 11.76], [-1.58, 6.79, 12.4], [-3.15, 7.87, 13.03], [-1.58, 5.61, 14.02], [-3.15, 4.52, 14.65], [-4.73, 3.44, 15.28], [-3.15, 5.7, 16.27], [-1.58, 6.79, 16.9], [-3.15, 7.87, 17.53], [-1.58, 5.61, 18.52], [-3.15, 4.52, 19.15], [-4.73, 3.44, 19.78], [-3.15, 5.7, 20.78], [-1.58, 6.79, 21.4], [-3.15, 7.87, 22.03], [-1.58, 5.61, 23.03], [-3.16, 4.53, 23.65], [-4.72, 3.44, 24.28], [-3.15, 5.71, 25.27], [-1.58, 6.79, 25.91], [-3.13, 7.91, 26.49], [-1.62, 5.62, 27.57], [-3.18, 4.49, 28.19], [-4.83, 3.55, 29.05], [0.0, 1.44, 7.06], [1.57, 2.27, 7.91], [-0.0, 3.37, 8.53], [-4.73, 5.62, 9.5], [-3.15, 9.05, 10.14], [1.58, 3.44, 10.79], [0.0, 1.19, 11.76], [1.58, 2.26, 12.4], [0.0, 3.35, 13.03], [-4.73, 5.61, 14.02], [0.0, 0.0, 14.65], [1.58, 3.44, 15.28], [-0.0, 1.18, 16.27], [1.58, 2.26, 16.9], [0.0, 3.35, 17.53], [-4.73, 5.61, 18.52], [0.0, 0.0, 19.15], [1.58, 3.44, 19.78], [-0.0, 1.18, 20.78], [1.58, 2.26, 21.4], [0.0, 3.35, 22.03], [-4.73, 5.61, 23.03], [-3.15, 9.05, 23.65], [1.58, 3.45, 24.28], [0.01, 1.19, 25.24], [-4.72, 6.79, 25.89], [-0.04, 3.35, 26.45], [-4.71, 5.57, 27.5], [3.14, 4.53, 28.12], [1.57, 3.4, 28.5], [-0.0, 5.97, 7.06], [-1.58, 2.27, 7.91], [-3.16, 3.37, 8.53], [1.58, 5.62, 9.5], [0.0, 4.52, 10.14], [-1.58, 3.44, 10.79], [0.0, 5.71, 11.76], [-1.58, 2.26, 12.4], [-3.15, 3.35, 13.03], [1.58, 5.61, 14.02], [-0.0, 4.52, 14.65], [-1.58, 3.44, 15.28], [0.0, 5.7, 16.27], [-1.58, 2.26, 16.9], [-3.15, 3.35, 17.53], [1.58, 5.61, 18.52], [-0.0, 4.52, 19.15], [-1.58, 3.44, 19.78], [0.0, 5.7, 20.78], [-1.58, 2.26, 21.4], [-3.15, 3.35, 22.03], [1.58, 5.61, 23.03], [-0.0, 4.53, 23.65], [-1.59, 3.45, 24.25], [-0.02, 5.7, 25.26], [-1.59, 2.26, 25.85], [-3.14, 3.32, 26.55], [1.58, 5.6, 27.42], [0.02, 4.5, 28.05], [-1.5, 3.57, 29.11], [-2.33, 7.62, 48.84], [-0.77, 3.56, 48.85], [1.6, 3.34, 47.94], [-1.54, 5.59, 47.67], [-1.4, 2.42, 47.68], [-4.84, 4.24, 47.68], [0.03, 1.07, 47.87], [-3.12, 3.34, 47.66], [-0.75, 3.19, 46.17], [0.74, 5.47, 46.48], [-2.34, 8.01, 46.17], [-3.84, 5.74, 46.47], [-3.12, 3.33, 44.9], [0.02, 1.08, 44.89], [-3.19, 6.66, 44.95], [0.09, 4.52, 44.94], [-1.55, 5.6, 44.97], [1.61, 3.34, 44.9], [-2.32, 7.82, 43.44], [-3.95, 5.58, 43.59], [-0.76, 3.39, 43.45], [0.85, 5.63, 43.59], [1.61, 3.34, 42.11], [-1.53, 5.58, 42.11], [-1.51, 2.25, 42.09], [-4.73, 4.4, 42.12], [0.03, 1.08, 42.12], [-3.12, 3.36, 42.09], [-0.76, 3.31, 40.67], [0.79, 5.59, 40.74], [-2.32, 7.92, 40.66], [-3.87, 5.65, 40.72], [-3.11, 3.33, 39.29], [0.02, 1.07, 39.29], [-3.13, 6.7, 39.32], [0.05, 4.47, 39.26], [-1.54, 5.62, 39.28], [1.62, 3.36, 39.3], [-2.33, 7.88, 37.85], [-3.93, 5.61, 37.91], [-0.74, 3.38, 37.87], [0.86, 5.62, 37.92], [1.6, 3.34, 36.48], [-1.53, 5.58, 36.47], [-1.54, 2.2, 36.43], [-4.7, 4.45, 36.52], [0.04, 1.09, 36.44], [-3.12, 3.36, 36.5], [-0.78, 3.36, 35.05], [0.79, 5.63, 35.11], [-2.31, 7.9, 35.02], [-3.84, 5.63, 35.1], [-3.1, 3.32, 33.67], [0.02, 1.06, 33.73], [-3.13, 6.73, 33.72], [0.06, 4.43, 33.56], [-1.54, 5.63, 33.57], [1.61, 3.35, 33.74], [-2.45, 7.9, 32.15], [-4.1, 5.62, 32.33], [-0.67, 3.36, 32.17], [1.0, 5.59, 32.28], [1.59, 3.26, 30.89], [-1.55, 5.62, 31.03], [-1.7, 2.13, 30.58], [-4.59, 4.46, 30.85], [-0.07, 1.02, 30.11], [-3.17, 3.28, 31.07], [0.37, 5.6, 29.66], [-3.51, 5.63, 29.79]], "largest_force_eV_per_A": 0.043}, "notes_on_the_results": {"warnings": ["Alone, the slab of PtO₂ has states deep in its gap, as a face that isn't fully reconstructed does. Its bare levels, the dipole and the work may therefore be far from a real surface's, and so may the line-up where the crystals hardly bond.", "BaSrTi₂O₆'s bare levels, and so the dipole, are those of its partly filled plane, and may be far from a real surface's. So may the line-up, where the crystals hardly bond.", "The joined cell has next to no gap in r²SCAN, so the offsets depend on how the states there are filled.", "The film is thin, and has vacuum above it, so one under an electrode could keep more polarisation. Where the cell is wide enough, it may have lost its field by splitting into columns that are polarised in opposite directions, in a pattern that depends on the cell and can differ between the joined cell and the film alone. The comparison with measurements had nearly rigid films, and doesn't test a freed one.", "The comparison with measurements had no search of the whole zone, and took every spin–orbit shift from r²SCAN, so it doesn't test how the edges of PtO₂ are found here."]}, "run_times": ["structure search with the learned potential PET-MAD and D3 (160 atoms): 581 s on 16 vCPUs (AMD EPYC).", "r²SCAN+rVV10 potentials and edges of a bulk crystal in our DFT code, 2 runs (6 to 10 atoms): 5 to 10 s each on 16 vCPUs (AMD EPYC).", "HSE06 band edges of a bulk crystal in our DFT code, 2 runs (6 to 10 atoms): 6 to 11 s each on 16 vCPUs (AMD EPYC).", "r²SCAN+rVV10 relaxation of a slab in our DFT code, 3 runs (70 to 160 atoms): 118 to 1,228 s each on 16 vCPUs (AMD EPYC, Intel Xeon).", "r²SCAN+rVV10 single point of a slab in our DFT code, 3 runs (70 to 160 atoms): 60 to 587 s each on 16 vCPUs (AMD EPYC, Intel Xeon).", "r²SCAN+rVV10 single point of a slab in our DFT code, 2 runs (160 atoms): 189 to 329 s each on 16 vCPUs (AMD EPYC, Intel Xeon).", "r²SCAN+rVV10 single point of a slab in our DFT code, 3 runs (70 to 90 atoms): 88 to 313 s each on 8 vCPUs (AMD EPYC, Intel Xeon).", "potentials and band edges of a bulk crystal in our DFT code, in r²SCAN+rVV10, 2 runs (6 to 10 atoms): 3 to 6 s each on 16 vCPUs (AMD EPYC).", "r²SCAN+rVV10 relaxation of a slab in our DFT code, by its own optimiser, 2 runs (70 to 160 atoms): 90 to 278 s each on 32 vCPUs (AMD EPYC, Intel Xeon).", "HSE06 band edges of PtO₂, at listed points and over the zone, in our DFT code (6 atoms): 10 s on 16 vCPUs (Intel Xeon).", "HSE06 band edges of PtO₂ over the zone, without and with spin–orbit coupling, each started from r²SCAN, in our DFT code (6 atoms): 64 s on 16 vCPUs (Intel Xeon).", "HSE06 band edges of BaSrTi₂O₆, at listed points and over the zone, in our DFT code (10 atoms): 16 s on 16 vCPUs (AMD EPYC)."]}